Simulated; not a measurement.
{"formula": "Bi3InMo2O12", "space_group": "C2/c", "property": "elastic stiffness", "method": {"name": "r²SCAN, from the stresses under strains of about 1% with the atoms relaxed, at 0 K", "program": "dft", "known_error": "In our tests of r²SCAN on semiconductors and insulators without moments, the bulk modulus was typically 6% from the measured one (167 crystals), and the shear modulus 4%, mostly too high (57)."}, "notes": ["The constants are the independent ones, in Voigt's notation, with x along a and y in the plane of a and b.", "The first three moduli are a polycrystal's, as Hill's means of Reuss's and Voigt's bounds, and they give the sound speeds and the Debye temperature. The hydrostatic bulk modulus is a single crystal's, in the limit of zero pressure. The minimum conductivity is Cahill's estimate of what vibrations alone would carry in the same solid fully disordered, at high temperature, and isn't the crystal's.", "An elastically stable crystal can still have unstable vibrations.", "The values leave out spin–orbit coupling.", "The remaining notes are on the crystal's structure and ground state.", "With spin–orbit coupling a gap in r²SCAN is usually too narrow, so it needn't be nearer the real one than the gap without."], "caution": "The crystal's structure or ground state is in some doubt; see the notes after the results.", "structure": {"cell": {"a": 17.058, "b": 11.62, "c": 5.37, "beta": 104.87}, "sites": [["Bi", "4e", 0, 0.1601, 0.25], ["Bi", "8f", 0.1563, 0.3822, 0.4352], ["In", "4e", 0, 0.5937, 0.25], ["Mo", "8f", 0.1683, 0.1276, 0.9274], ["O", "8f", 0.0516, 0.2921, 0.5255], ["O", "8f", 0.0854, 0.477, 0.0869], ["O", "8f", 0.0957, 0.0428, 0.7197], ["O", "8f", 0.1159, 0.2146, 0.118], ["O", "8f", 0.2163, 0.2126, 0.7381], ["O", "8f", 0.2466, 0.045, 0.1326]], "relaxed_in": "r²SCAN", "starting_structure": "a guess, made by putting other elements into another crystal's structure, and relaxing or resizing it with learned potentials"}, "values": {"bulk_modulus_GPa": 66.3, "shear_modulus_GPa": 36.1, "young_modulus_GPa": 91.7, "poisson_ratio": 0.27, "elastically_stable": true, "elastic_constants_GPa": {"C11": 160, "C12": 42.7, "C13": 42.3, "C22": 97.1, "C23": 35.5, "C33": 126, "C44": 30.1, "C55": 33.0, "C66": 37.5, "C15": -20.1, "C25": -0.5, "C35": -15.8, "C46": -1.3}, "density_g_per_cm3": 7.27, "hydrostatic_bulk_modulus_GPa": 63.2, "bulk_modulus_bounds_GPa": [63.2, 69.3], "shear_modulus_bounds_GPa": [34.6, 37.6], "universal_anisotropy_index": 0.53, "bulk_over_shear_modulus": 1.84, "young_moduli_along_x_y_z_GPa": [127, 78.9, 103], "linear_compressibilities_along_x_y_z_per_TPa": [3.62, 6.73, 5.46], "longitudinal_sound_speed_km_per_s": 3.97, "transverse_sound_speed_km_per_s": 2.23, "mean_sound_speed_km_per_s": 2.48, "debye_temperature_K": 304, "minimum_lattice_thermal_conductivity_W_per_m_K": 0.8}, "ground_state": {"method": "r²SCAN", "program": "dft", "energy_above_hull_meV_per_atom": 0, "magnetic_order": "none"}, "notes_on_the_results": {"notes": ["The remaining notes are on the crystal's structure and ground state.", "The ground state's band edges weren't searched for again with spin–orbit coupling, so its gap with that may be too wide.", "Without spin–orbit coupling, a wide gap in r²SCAN of an oxide of Bi is typically within about 10% of the measured edge of absorption."]}, "run_times": {"this_property": ["r²SCAN relaxation in a fixed cell for the elastic constants, 9 runs (36 atoms, 40 k-points): from 25 s (4 steps) to 2.2 min (6 steps) on 16 vCPUs, summing to 9.6 min."]}}